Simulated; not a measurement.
{"material": "P-43m Cu₃TaSe₄(110) on P-4m2 InGaAs₂(112) [zincblende (110)]", "family": "junctions of semiconductors and insulators", "design": {"substrate": "InGaAs2", "film": "Cu3TaSe4", "fit": 1}, "method": "One abrupt interface between two stoichiometric slabs in vacuum, at 0 K, with the film strained to the substrate. Indices are on the axes of each space group's standard setting. Each crystal was relaxed beforehand in r²SCAN+rVV10 in VASP. The learned potential PET-MAD ranked its faces and endings, and with D3 chose the arrangement, and but for magnetic metals and some other magnets set the film's thinning and inner displacements and each slab's far face, which DFT holds as they are. r²SCAN+rVV10 in our DFT code (PAW, 480 eV, dipole correction) relaxed up to 6 Å on each side of the interface, and the same atoms of each slab alone, for up to three pairs of endings. The values are those of the pair with the highest work of separation less the cost of its two cuts, which is the potential's less what the bare slabs gain in DFT. That pair's bare film is then compared, by its shape, with a table, made once beforehand, of the substrates that this library's calculations relaxed for the same cut of its face. Here the most like of them lies clearly above the lowest in a cell that tiles this one, of those with no more paired anions. So the film is also started from that lowest slab, strained to fit, and relaxed and run in the same way as the search's. It ends 0.11 J/m² lower, so the work of separation, the film's bare levels and the dipole are that film's. The field that carries the film's band edges to the interface in the joined cell is still fitted with the search's own film. Band edges are those of the unstrained bulk crystals in HSE06, plus any spin–orbit shift, lined up by the atoms' potentials in each slab's middle, and followed to the interface along any field there. The spin–orbit shifts of InGaAs₂ and Cu₃TaSe₄ are from r²SCAN in VASP.", "check_against_measurements": {"summary": "The valence offsets were compared with published measurements on 103 pairs, whatever face was measured, and the conduction offsets on 40, many of them derived from measured gaps. They were 0.91 and 0.93 eV off (root mean square). Half of the valence offsets were within 0.38 eV, but 19 missed by over 1 eV, and the worst by 3.9 eV. Sorted afterwards, those with a face that is said to be made neutral by a partly filled plane, or with a warning of a field, did no better than predicting no change, and those with a gap of over 6 eV were about 1.2 eV off. The work and the dipole are unchecked. About a fifth of the library was added after this comparison: most of its magnets, ordered alloys and semimetals, every crystal of over 24 atoms, and those with Pr, Nd or a noble gas.", "properties": {"valence offset": {"bar": "missed, with a mean error in a change of 0.92 eV, against a bar of 0.35 and 1.76 for predicting no change", "least_change_taken_as_resolved": "0.95 eV"}, "conduction offset": {"bar": "missed, with a mean error in a change of 0.70 eV, against a bar of 0.35 and 1.42 for predicting no change", "least_change_taken_as_resolved": "0.95 eV"}}}, "warnings": ["InGaAs₂ is a small ordered cell, which stands for a crystal whose mixed atoms are usually disordered. Its gap and band edges may differ from a random one's by a few tenths of an eV.", "Nothing tests how far the two crystals would react in time, or whether this interface could be grown. Other faces, endings or oxygen contents can give very different values."], "caution": "Some of these results are doubtful; see the notes after them.", "substrate": {"formula": "InGaAs2", "space_group": "P-4m2", "lattice_lengths_A": [4.129, 4.129, 5.929], "face": "(112)", "cells_in_the_ending": 1, "outer_planes_before_relaxing": "InGaAs₂, InGaAs₂ at 2.2 Å", "on_the_relaxed_bare_face": "each element's outermost atom lies at a depth of 0.0 Å for As, 0.7 Å for In and 0.8 Å for Ga", "hse06_gap_eV": 0.56, "r2scan_rvv10_gap_without_spin_orbit_coupling_eV": 0.33, "spin_orbit_coupling_included": true, "bare_ionisation_energy_eV": 5.05, "bare_electron_affinity_eV": 4.49}, "film": {"formula": "Cu3TaSe4", "space_group": "P-43m", "lattice_lengths_A": [5.619, 5.619, 5.619], "face": "(110)", "cells_in_the_ending": 1, "outer_planes_before_relaxing": "CuSe, CuTaSe₂ at 2.0 Å (the cut goes through a plane of Cu₂Se₂, and leaves it partly filled, with CuSe)", "on_the_relaxed_bare_face": "each element's outermost atom lies at a depth of 0.0 Å for Se, 1.8 Å for Ta and 1.9 Å for Cu", "note": "The lattice lengths are the unstrained crystal's, and the bare levels the strained film's.", "hse06_gap_eV": 2.39, "r2scan_rvv10_gap_without_spin_orbit_coupling_eV": 1.74, "spin_orbit_coupling_included": true, "bare_ionisation_energy_eV": 7.07, "bare_electron_affinity_eV": 4.67}, "fit": "1 cell of Cu₃TaSe₄(110) on 1 of InGaAs₂(112), with [001] along [1-10], in 48.6 Å² and 84 atoms; the film is strained by +4.7% and +3.9% in the plane and −2.8% along its normal", "values": {"valence_offset_eV": -0.34, "conduction_offset_eV": 1.5, "work_of_separation_J_per_m2": 0.63, "shortest_distance_across_A": 2.3, "interface_dipole_eV": 1.68, "alignment": "straddling (type I), with the lower conduction edge in InGaAs₂ and the higher valence edge in InGaAs₂"}, "standard_errors": {}, "definitions": {"valence_offset_eV": "The film's valence edge less the substrate's.", "conduction_offset_eV": "The film's conduction edge less the substrate's.", "work_of_separation_J_per_m2": "The energy to part the interface into two relaxed slabs, with the film still strained.", "shortest_distance_across_A": "The shortest distance between an atom of the substrate and one of the film.", "interface_dipole_eV": "How far joining raises the film's levels against the substrate's, from where a common vacuum level puts them."}, "search": ["the learned potential PET-MAD, with D3's dispersion, relaxed 32 placings, and has a work of separation of 0.72 J/m² for this one, against its own bare slabs", "InGaAs₂ ends, before relaxing and in one cell of its face, in InGaAs₂, InGaAs₂ at 2.2 Å", "Cu₃TaSe₄ ends, before relaxing and in one cell of its face, in CuSe, CuTaSe₂ at 2.0 Å (the cut goes through a plane of Cu₂Se₂, and leaves it partly filled, with CuSe)", "InGaAs₂'s indices are on its ordered cell's axes, and its (112) is the (110) face of its parent zincblende"], "other_endings": [], "bonding": "shortest distance across 2.30 Å (Cu–As, the film's atom first); contacts within 1.17 times their covalent radii and 0.7 Å of both atoms' shortest: Cu–As 2.1 per nm² at 2.30 Å, Se–In 2.1 per nm² at 2.82 Å", "structure": {"cell_A": [[5.839, 0.0, 0.0], [0.0, 8.321, 0.0], [0.0, 0.0, 56.0]], "symbols": "As In Ga As As In Ga As As In Ga As As In Ga As As In Ga As As In Ga As As In Ga As As In Ga As As In Ga As As In Ga As As In Ga As Se Cu Cu Ta Se Se Se Cu Cu Se Cu Ta Se Se Se Cu Cu Se Cu Ta Se Se Se Cu Cu Se Cu Ta Se Se Se Cu Cu Se Cu Ta Se Se Cu Se", "substrate_atoms": 44, "positions_from_the_learned_potential_A": [[4.31, 1.68, 6.74], [5.43, 3.92, 7.47], [5.42, 8.0, 7.54], [4.08, 6.08, 6.9], [1.47, 7.96, 9.08], [2.94, 1.8, 9.01], [2.93, 5.97, 9.09], [1.48, 3.97, 9.24], [4.37, 5.92, 11.13], [5.82, 8.09, 11.25], [5.82, 3.9, 11.24], [4.33, 1.92, 11.27], [1.46, 3.85, 13.22], [2.92, 6.02, 13.3], [2.92, 1.86, 13.3], [1.46, 8.18, 13.38], [4.38, 1.8, 15.3], [5.84, 3.97, 15.38], [-0.0, 8.13, 15.38], [4.38, 6.13, 15.46], [1.46, 8.08, 17.38], [2.92, 1.92, 17.46], [2.92, 6.08, 17.46], [1.46, 4.09, 17.54], [4.38, 6.03, 19.46], [-0.0, 8.19, 19.54], [5.84, 4.03, 19.54], [4.38, 2.04, 19.62], [1.46, 3.98, 21.54], [2.92, 6.15, 21.62], [2.92, 1.98, 21.62], [1.46, 8.31, 21.7], [4.35, 1.93, 23.64], [5.82, 4.08, 23.68], [5.83, 8.27, 23.69], [4.38, 6.26, 23.78], [1.46, 8.22, 25.69], [3.0, 2.02, 25.92], [2.89, 6.23, 25.77], [1.5, 4.18, 25.82], [4.23, 6.08, 27.82], [5.6, 0.01, 27.64], [5.51, 4.07, 27.38], [4.29, 2.19, 28.23], [1.42, 8.03, 49.26], [2.7, 6.16, 48.83], [0.02, 8.24, 47.26], [2.95, 8.27, 47.35], [4.39, 6.23, 47.24], [4.4, 1.87, 47.37], [1.53, 4.1, 45.43], [2.96, 2.05, 45.41], [2.85, 6.2, 45.35], [1.55, 8.3, 45.34], [0.04, 4.1, 43.46], [2.97, 4.1, 43.46], [4.39, 2.12, 43.46], [4.4, 6.08, 43.46], [1.53, 8.26, 41.57], [2.9, 6.18, 41.53], [2.9, 2.02, 41.53], [1.53, 4.1, 41.49], [0.04, 8.26, 39.6], [2.97, 8.26, 39.6], [4.39, 6.28, 39.6], [4.4, 1.92, 39.6], [1.53, 4.1, 37.71], [2.9, 2.02, 37.67], [2.9, 6.18, 37.66], [1.53, 8.26, 37.62], [0.04, 4.1, 35.73], [2.97, 4.1, 35.73], [4.39, 2.12, 35.73], [4.4, 6.08, 35.73], [1.5, 8.26, 33.87], [2.86, 6.2, 33.83], [2.9, 2.0, 33.82], [1.53, 4.09, 33.76], [5.8, 8.23, 31.95], [2.9, 8.27, 31.87], [4.33, 6.27, 31.87], [4.34, 1.87, 31.88], [3.19, 6.56, 29.81], [1.42, 8.16, 29.93]], "relaxed_positions_A": [[4.31, 1.68, 6.74], [5.43, 3.92, 7.47], [5.42, 8.0, 7.54], [4.08, 6.08, 6.9], [1.47, 7.96, 9.08], [2.94, 1.8, 9.01], [2.93, 5.97, 9.09], [1.48, 3.97, 9.24], [4.37, 5.92, 11.13], [5.82, 8.09, 11.25], [5.82, 3.9, 11.24], [4.33, 1.92, 11.27], [1.46, 3.85, 13.22], [2.92, 6.02, 13.3], [2.92, 1.86, 13.3], [1.46, 8.18, 13.38], [4.38, 1.8, 15.3], [5.84, 3.97, 15.38], [0.0, 8.13, 15.38], [4.38, 6.13, 15.46], [1.46, 8.08, 17.38], [2.92, 1.92, 17.46], [2.92, 6.08, 17.46], [1.46, 4.09, 17.54], [4.38, 6.03, 19.46], [0.0, 8.19, 19.54], [5.84, 4.03, 19.54], [4.38, 2.04, 19.62], [1.46, 3.98, 21.54], [2.92, 6.15, 21.62], [2.92, 1.98, 21.62], [1.46, 8.31, 21.7], [4.34, 1.92, 23.64], [5.82, 4.07, 23.67], [5.84, 8.27, 23.69], [4.38, 6.26, 23.79], [1.46, 8.22, 25.7], [3.0, 2.02, 25.91], [2.9, 6.23, 25.78], [1.51, 4.18, 25.81], [4.23, 6.07, 27.83], [5.59, 0.0, 27.67], [5.5, 4.05, 27.37], [4.27, 2.19, 28.22], [1.39, 8.02, 49.27], [2.68, 6.16, 48.84], [-0.01, 8.23, 47.26], [2.93, 8.27, 47.35], [4.37, 6.22, 47.24], [4.37, 1.87, 47.38], [1.5, 4.1, 45.44], [2.93, 2.04, 45.42], [2.82, 6.2, 45.36], [1.52, 8.29, 45.35], [0.02, 4.09, 43.47], [2.94, 4.1, 43.47], [4.37, 2.11, 43.46], [4.37, 6.08, 43.47], [1.5, 8.26, 41.57], [2.88, 6.18, 41.53], [2.87, 2.02, 41.53], [1.5, 4.1, 41.49], [0.02, 8.25, 39.6], [2.94, 8.26, 39.6], [4.37, 6.27, 39.6], [4.37, 1.92, 39.6], [1.5, 4.1, 37.71], [2.88, 2.02, 37.67], [2.87, 6.18, 37.67], [1.5, 8.26, 37.63], [0.02, 4.09, 35.74], [2.94, 4.1, 35.74], [4.37, 2.11, 35.74], [4.37, 6.08, 35.74], [1.5, 8.26, 33.88], [2.86, 6.18, 33.81], [2.89, 2.01, 33.81], [1.51, 4.09, 33.76], [5.82, 8.23, 31.95], [2.9, 8.26, 31.89], [4.35, 6.26, 31.87], [4.34, 1.87, 31.87], [3.17, 6.54, 29.82], [1.45, 8.16, 29.92]], "largest_force_eV_per_A": 0.025}, "notes_on_the_results": {"warnings": ["In the slab of Cu₃TaSe₄, the elements' potentials have shifted from the bulk's by amounts that differ by 0.31 eV, and their mean places its edges.", "Cu₃TaSe₄'s bare levels, and so the dipole, are those of its partly filled plane, and may be far from a real surface's. So may the line-up, where the crystals hardly bond.", "Alone, the slab of Cu₃TaSe₄ has rearranged, moving an atom of Cu by 3.8 Å. Its bare levels are that slab's, and the work is measured against it.", "The joined cell is the search's own, and wasn't started again from the lower bare film, so it may not be the lowest. A lower one would have a higher work, and could have another line-up and dipole.", "The comparison with measurements had each search's own bare slabs and joined cell, so it doesn't test a work that is found this way."]}, "run_times": ["structure search with the learned potential PET-MAD and D3 (84 atoms): 222 s on 16 vCPUs (AMD EPYC).", "r²SCAN+rVV10 potentials and edges of a bulk crystal in our DFT code, 2 runs (4 to 8 atoms): 5 to 6 s each on 16 vCPUs (AMD EPYC).", "HSE06 band edges of a bulk crystal in our DFT code, 2 runs (4 to 8 atoms): 7 to 12 s each on 16 vCPUs (AMD EPYC).", "r²SCAN+rVV10 relaxation of a slab in our DFT code, 3 runs (40 to 84 atoms): 50 to 184 s each on 16 vCPUs (AMD EPYC, Intel Xeon).", "r²SCAN+rVV10 single point of a slab in our DFT code, 3 runs (40 to 84 atoms): 58 to 175 s each on 16 vCPUs (AMD EPYC, Intel Xeon).", "r²SCAN+rVV10 relaxation of the film that starts from the table's slab in our DFT code (40 atoms): 138 s on 16 vCPUs (Intel Xeon).", "r²SCAN+rVV10 single point of the film that starts from the table's slab in our DFT code (40 atoms): 141 s on 16 vCPUs (Intel Xeon).", "HSE06 band edges of InGaAs₂, at listed points and over the zone, in our DFT code (4 atoms): 11 s on 16 vCPUs (Intel Xeon).", "HSE06 band edges of Cu₃TaSe₄, at listed points and over the zone, in our DFT code (8 atoms): 18 s on 16 vCPUs (AMD EPYC)."]}